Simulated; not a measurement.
{"formula": "Fr2PdF4", "space_group": "P4/mmm", "property": "effective masses", "method": {"name": "r²SCAN without spin–orbit coupling or phonons, as the bare bands' conductivity masses, averaged over each edge's carriers at 300 K", "program": "The DFT code and BoltzTraP2 26.3.1"}, "notes": ["A carrier's mass is the harmonic mean over directions.", "The distance to the next band is the least at one k-point, among the states within 0.1 eV of the edge.", "Spin–orbit coupling on its heavy atoms can change the masses markedly.", "Values are capped at 50 mₑ. A heavier mass is only rough, and the interpolation's noise can make it far too light.", "The remaining notes are on the crystal's structure and ground state.", "Nearly all the compounds of Fr from which the hull is built are copies of like elements' compounds, so a missing competing phase is likelier than usual.", "In our tests on compounds of Rh, Ir, Pd, Pt or Au with oxygen or a halogen, the gap in r²SCAN was typically 30 to 50% narrower than HSE06's, which may itself be too wide."], "caution": "Some of these results are doubtful; see the notes after them.", "structure": {"cell": {"a": 6.668, "c": 4.125}, "sites": [["Fr", "2e", 0, 0.5, 0.5], ["Pd", "1a", 0, 0, 0], ["F", "4j", 0.2093, 0.2093, 0]], "relaxed_in": "r²SCAN", "starting_structure": "a guess, made by putting other elements into another crystal's structure, with its cell estimated from like compounds, by learned potentials and a fit to DFT's volumes"}, "values": {"electron_mass_mₑ": 5.3, "electron_masses_by_direction_mₑ": {"in the ab plane": 3.9, "along c": 18}, "electron_density_of_states_mass_mₑ": 4.8, "effective_density_of_conduction_states_at_300_K_per_cm3": 2.6e+20, "conduction_bottom_at": "A", "distance_to_the_next_conduction_band_eV": 2.96, "hole_mass_mₑ": 3.1, "hole_masses_by_direction_mₑ": {"in the ab plane": "over 50", "along c": 1.0}, "hole_density_of_states_mass_mₑ": 10, "effective_density_of_valence_states_at_300_K_per_cm3": 8.4e+20, "valence_top_at": "A", "distance_to_the_next_valence_band_eV": 0.07}, "ground_state": {"method": "r²SCAN", "program": "dft", "energy_above_hull_meV_per_atom": 0, "magnetic_order": "none"}, "notes_on_the_results": {"notes": ["Holes, whose edge lies at A: 330 mₑ in the ab plane and 1.04 along c, with a harmonic mean of 3.11. Their density-of-states mass, with all bands and valleys, is 10.4 mₑ. At the edge's own wavevector, the next band lies 0.29 eV lower. Among the states within 0.1 eV of the edge, that vertical distance falls to about 0.07 eV.", "With spin–orbit coupling the valence top is at R, so the holes' masses may differ from these.", "The gap of these bands, 2.39 eV, is well under HSE06's with spin–orbit coupling, 4.11, so their edges may be other states than the real ones, or have other shapes."], "on_the_method": {"known_error": "We have no test on bands as narrow as its electrons' and holes', whose masses depend strongly on the functional, and whose real carriers often hop as small polarons."}}, "run_times": {"this_property": ["r²SCAN single point with band energies, 3 runs (7 atoms, 48 k-points): from 7 s (bands at 40 k-points) to 30 s (bands at 141 k-points) on 4 vCPUs, summing to 47 s.", "r²SCAN single point with band energies, 3 runs (7 atoms, 48 k-points): from 8 s (bands at 253 k-points) to 19 s (bands at 320 k-points) on 16 vCPUs, summing to 42 s.", "BoltzTraP2, band interpolation and Boltzmann transport (7 atoms, 5 bands, 402 irreducible k-points): 8 s on 4 vCPUs (AMD EPYC).", "Together these used 15 vCPU-minutes."]}}